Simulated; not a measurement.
{"material": "Fm-3m Au(111) on Cmc2₁ Si₂N₂O(010)", "family": "metals on semiconductors and insulators", "design": {"substrate": "Si2N2O", "film": "Au", "fit": 1}, "method": "One abrupt interface between two stoichiometric slabs in vacuum, at 0 K, with the film strained to the substrate. Each crystal was relaxed beforehand in r²SCAN+rVV10 in VASP. The learned potential PET-MAD ranked its faces and endings, and with D3 chose the arrangement, and but for a ferromagnet set the film's thinning and inner displacements and each slab's far face, which DFT holds as they are. r²SCAN+rVV10 in our DFT code (PAW, 480 eV, dipole correction) relaxed up to 6 Å on each side of the interface, and the same atoms of each slab alone, for up to three pairs of endings. The values are those of the pair with the highest work of separation less what its two cuts cost in the potential. Band edges are those of the unstrained bulk crystals in HSE06, plus any spin–orbit shift from r²SCAN in VASP, lined up by the atoms' potentials in each slab's middle, and followed to the interface along any field there.", "check_against_measurements": {"summary": "The barriers were compared with published measurements on 249 pairs, whatever face was measured and with a pair's two barriers related by its measured gap, and were 0.45 eV off for electrons and 0.53 for holes (root mean square), with the largest misses on wide gaps. Their differences between two substrates under one metal beat predicting none, though for electrons only narrowly without the gaps of over 5 eV, but those between two metals on one substrate didn't: they were 0.44 eV off against 0.38, though 70% of those measured at 0.2 eV or more had the right sign. The works were compared with those of 62 pairs, mostly from liquid drops on ceramics or glass and then raised by 28% (the median by which the solid metals' calculated surface energies exceed their liquids' measured surface tensions), and were 0.76 J/m² too high on average, most of all on nitrides, SiC and diamond, and their differences were worse than predicting none (1.04 against 0.54 J/m²). The dipole is unchecked. Where two metals' barriers were calculated to differ by 0.65 eV or more, the measured difference was typically a third of that, so a ranking of metals is the calculation's, and may not hold in real contacts. The 25 electron barriers that were calculated at 0.6 eV or less, with 1.5 eV or more for holes, were 0.5 eV too low on average. About a fifth of the library was added after this comparison: most of its magnets, ordered alloys and semimetals, every crystal of over 24 atoms, and those with Pr, Nd or a noble gas. Eleven electron barriers with those metals, seven of them Cr's, were then 0.77 eV off, or 0.43 without Cr on BN, which was 2.2 eV too low. Three more were stopped unfinished.", "properties": {"electron barrier": {"bar": "missed, with an error in a change of substrate of 0.63 eV, against a bar of 0.40 and 1.31 for predicting no change", "least_change_taken_as_resolved": "0.65 eV"}, "hole barrier": {"bar": "missed, with an error in a change of substrate of 0.80 eV, against a bar of 0.40 and 1.71 for predicting no change", "least_change_taken_as_resolved": "0.8 eV"}}, "failed": {"a barrier's change between two metals on one substrate": "an error of 0.44 eV, against a bar of 0.40 and 0.38 for predicting no change", "work of separation": "an error in a change of 1.04 J/m², against a bar of 0.45 and 0.54 for predicting no change"}}, "warnings": ["Nothing tests whether the two crystals would react, or whether this interface could be grown. Other faces, endings or oxygen contents can give very different values."], "caution": "Some of these results are doubtful; see the notes after them.", "substrate": {"formula": "Si2N2O", "space_group": "Cmc2_1", "lattice_lengths_A": [8.874, 5.489, 4.849], "face": "(010)", "cells_in_the_ending": 1, "outer_planes_before_relaxing": "Si₂N₂, O at 0.5 Å, O at 0.9 Å, Si₂N₂ at 1.3 Å", "hse06_gap_eV": 6.65, "spin_orbit_coupling_included": false, "bare_ionisation_energy_eV": 7.91, "bare_electron_affinity_eV": 1.26}, "film": {"formula": "Au", "space_group": "Fm-3m", "lattice_lengths_A": [4.112, 4.112, 4.112], "face": "(111)", "cells_in_the_ending": 1, "outer_planes_before_relaxing": "Au, Au at 2.4 Å", "bare_work_function_eV": 5.25}, "fit": "6 cells of Au(111) on 1 of Si₂N₂O(010), with [1-21] along [001], in 43.0 Å² and 100 atoms; the film is strained by +1.8% and −3.7% in the plane and +1.3% along its normal", "values": {"electron_barrier_eV": 4.63, "hole_barrier_eV": 2.02, "work_of_separation_J_per_m2": 1.23, "shortest_distance_across_A": 2.22, "interface_dipole_eV": -0.64}, "standard_errors": {}, "definitions": {"electron_barrier_eV": "The substrate's conduction edge less the Fermi level.", "hole_barrier_eV": "The Fermi level less the substrate's valence edge.", "work_of_separation_J_per_m2": "The energy to part the interface into two relaxed slabs, with the film still strained.", "shortest_distance_across_A": "The shortest distance between an atom of the substrate and one of the film.", "interface_dipole_eV": "How far joining raises the film's levels against the substrate's, from where a common vacuum level puts them."}, "search": ["the learned potential PET-MAD, with D3's dispersion, relaxed 32 placings of 2 pairs of endings, and has a work of separation of 1.19 J/m² for this one", "Si₂N₂O ends, before relaxing and in one cell of its face, in Si₂N₂, O at 0.5 Å, O at 0.9 Å, Si₂N₂ at 1.3 Å"], "other_endings": ["in the same DFT with Si₂N₂O ending in O, Si₂N₂ at 0.4 Å, Si₂N₂ at 1.9 Å, O at 2.3 Å, which ranks 0.27 J/m² behind: electron barrier 4.90 eV, hole barrier 1.75 eV, dipole −0.42 eV and work of separation 1.17 J/m²"], "bonding": "shortest distance across 2.22 Å (Au–N, the film's atom first); contacts within 1.17 times their covalent radii and 0.7 Å of both atoms' shortest: Au–N 4.6 per nm² at 2.22 Å, Au–Si 4.6 per nm² at 2.41 Å", "structure": {"cell_A": [[4.849, 0.0, 0.0], [0.0, 8.874, 0.0], [0.0, 0.0, 43.2]], "symbols": "N N Si Si O O Si Si N N N N Si Si O O Si Si N N N N Si Si O O Si Si N N N N Si Si O O Si Si N N N N Si Si O O Si Si N N N N Si Si O O Si Si N N N N Si Si O O Si Si N N Au Au Au Au Au Au Au Au Au Au Au Au Au Au Au Au Au Au Au Au Au Au Au Au Au Au Au Au Au Au", "substrate_atoms": 70, "positions_from_the_learned_potential_A": [[3.15, 6.3, 6.81], [3.15, 2.57, 6.82], [4.65, 5.89, 7.17], [4.65, 2.98, 7.17], [0.42, 4.44, 6.8], [2.53, 0.0, 7.71], [2.44, 7.27, 7.98], [2.44, 1.61, 7.98], [0.77, 6.82, 8.19], [0.77, 2.06, 8.2], [3.17, 1.9, 9.56], [3.17, 6.98, 9.56], [4.85, 1.57, 9.69], [4.85, 7.3, 9.69], [0.31, 8.87, 9.93], [2.67, 4.44, 10.43], [2.43, 2.86, 10.78], [2.43, 6.02, 10.78], [0.75, 2.5, 10.93], [0.75, 6.38, 10.93], [3.17, 6.37, 12.29], [3.17, 2.51, 12.29], [4.85, 6.0, 12.44], [4.85, 2.87, 12.44], [0.25, 4.44, 12.78], [2.68, 0.0, 13.19], [2.42, 7.31, 13.53], [2.42, 1.57, 13.53], [0.75, 6.94, 13.67], [0.75, 1.93, 13.67], [3.17, 1.93, 15.04], [3.17, 6.94, 15.04], [4.85, 1.57, 15.19], [4.85, 7.31, 15.19], [0.25, 0.0, 15.53], [2.68, 4.44, 15.93], [2.42, 2.87, 16.27], [2.42, 6.0, 16.27], [0.75, 2.51, 16.42], [0.75, 6.37, 16.42], [3.17, 6.37, 17.78], [3.17, 2.51, 17.78], [4.85, 6.0, 17.93], [4.85, 2.87, 17.93], [0.25, 4.44, 18.27], [2.68, 0.0, 18.67], [2.42, 7.31, 19.02], [2.42, 1.57, 19.02], [0.75, 6.94, 19.16], [0.75, 1.93, 19.16], [3.17, 1.94, 20.52], [3.17, 6.94, 20.53], [4.84, 1.57, 20.67], [4.84, 7.31, 20.67], [0.24, 8.87, 20.99], [2.66, 4.44, 21.39], [2.42, 2.88, 21.76], [2.42, 6.0, 21.76], [0.75, 2.5, 21.89], [0.75, 6.38, 21.89], [3.18, 6.34, 23.28], [3.18, 2.53, 23.28], [0.0, 6.01, 23.42], [0.01, 2.86, 23.41], [0.26, 4.44, 23.69], [2.61, 8.87, 23.88], [2.36, 7.35, 24.41], [2.36, 1.52, 24.41], [0.74, 6.93, 24.63], [0.74, 1.94, 24.63], [2.37, 8.86, 36.4], [0.74, 8.86, 33.93], [1.54, 1.47, 31.53], [2.3, 8.87, 29.15], [0.59, 0.0, 26.81], [2.37, 2.95, 36.4], [0.74, 2.95, 33.93], [1.54, 4.43, 31.53], [2.3, 2.96, 29.14], [0.57, 2.97, 26.61], [4.79, 1.47, 36.4], [3.16, 1.47, 33.93], [3.97, 2.95, 31.53], [4.71, 1.5, 29.15], [3.04, 1.5, 26.7], [2.37, 5.91, 36.4], [0.74, 5.91, 33.93], [1.54, 7.39, 31.53], [2.3, 5.91, 29.13], [0.58, 5.9, 26.61], [4.79, 4.43, 36.4], [3.16, 4.43, 33.93], [3.97, 5.91, 31.53], [4.77, 4.44, 28.97], [2.99, 4.44, 26.7], [4.79, 7.39, 36.4], [3.16, 7.39, 33.93], [3.97, 8.87, 31.53], [4.71, 7.37, 29.15], [3.04, 7.38, 26.7]], "relaxed_positions_A": [[3.15, 6.3, 6.81], [3.15, 2.57, 6.82], [4.65, 5.89, 7.17], [4.65, 2.98, 7.17], [0.42, 4.44, 6.8], [2.53, 0.0, 7.71], [2.44, 7.27, 7.98], [2.44, 1.61, 7.98], [0.77, 6.82, 8.19], [0.77, 2.06, 8.2], [3.17, 1.9, 9.56], [3.17, 6.98, 9.56], [4.85, 1.57, 9.69], [4.85, 7.3, 9.69], [0.31, 8.87, 9.93], [2.67, 4.44, 10.43], [2.43, 2.86, 10.78], [2.43, 6.02, 10.78], [0.75, 2.5, 10.93], [0.75, 6.38, 10.93], [3.17, 6.37, 12.29], [3.17, 2.51, 12.29], [4.85, 6.0, 12.44], [4.85, 2.87, 12.44], [0.25, 4.44, 12.78], [2.68, 0.0, 13.19], [2.42, 7.31, 13.53], [2.42, 1.57, 13.53], [0.75, 6.94, 13.67], [0.75, 1.93, 13.67], [3.17, 1.93, 15.04], [3.17, 6.94, 15.04], [4.85, 1.57, 15.19], [4.85, 7.31, 15.19], [0.25, 0.0, 15.53], [2.68, 4.44, 15.93], [2.42, 2.87, 16.27], [2.42, 6.0, 16.27], [0.75, 2.51, 16.42], [0.75, 6.37, 16.42], [3.17, 6.37, 17.78], [3.17, 2.51, 17.78], [4.85, 6.0, 17.93], [4.85, 2.87, 17.93], [0.25, 4.44, 18.27], [2.68, 0.0, 18.67], [2.42, 7.31, 19.02], [2.42, 1.57, 19.02], [0.75, 6.94, 19.16], [0.75, 1.93, 19.16], [3.17, 1.93, 20.53], [3.17, 6.95, 20.53], [4.84, 1.56, 20.67], [4.84, 7.31, 20.67], [0.25, 8.87, 21.01], [2.67, 4.44, 21.41], [2.41, 2.87, 21.76], [2.41, 6.0, 21.76], [0.74, 2.5, 21.9], [0.74, 6.37, 21.9], [3.17, 6.35, 23.29], [3.17, 2.53, 23.29], [-0.01, 6.01, 23.42], [-0.01, 2.87, 23.42], [0.24, 4.44, 23.7], [2.59, 8.87, 23.92], [2.34, 7.35, 24.42], [2.34, 1.53, 24.42], [0.74, 6.9, 24.64], [0.74, 1.97, 24.64], [2.55, 8.87, 36.42], [0.92, 8.87, 33.96], [1.72, 1.48, 31.55], [2.37, 8.87, 29.17], [0.6, -0.0, 26.87], [2.55, 2.95, 36.42], [0.92, 2.95, 33.96], [1.72, 4.44, 31.55], [2.37, 2.96, 29.18], [0.58, 2.97, 26.61], [4.97, 1.47, 36.42], [3.34, 1.47, 33.96], [4.14, 2.96, 31.55], [4.78, 1.51, 29.17], [3.04, 1.5, 26.73], [2.55, 5.91, 36.42], [0.92, 5.91, 33.96], [1.72, 7.39, 31.55], [2.37, 5.92, 29.18], [0.58, 5.9, 26.61], [4.97, 4.43, 36.42], [3.34, 4.43, 33.96], [4.14, 5.91, 31.55], [4.84, 4.44, 28.99], [3.0, 4.44, 26.75], [4.97, 7.39, 36.42], [3.34, 7.39, 33.96], [4.14, 8.87, 31.55], [4.78, 7.36, 29.17], [3.04, 7.38, 26.73]], "largest_force_eV_per_A": 0.069}, "notes_on_the_results": {"known_limit": "Against measurements of liquid metals on crystals with a gap, this method's works of separation did worse than predicting no change. They are those of ideal, clean faces, and can be many times the measured ones, above all on diamond, SiC and nitrides. Where a line on other endings gives only their values, their warnings weren't printed. Such an ending may have a field, charge in its bands, next to no gap or rearranged atoms, as about half of those in a test of junctions did. "}, "run_times": ["structure search with the learned potential PET-MAD and D3 (100 atoms): 295 s on 16 vCPUs (AMD EPYC).", "r²SCAN+rVV10 potentials and edges of a bulk crystal in our DFT code (10 atoms): 12 s on 16 vCPUs (AMD EPYC).", "HSE06 band edges of a bulk crystal in our DFT code (10 atoms): 7 s on 16 vCPUs (AMD EPYC).", "r²SCAN+rVV10 relaxation of a slab in our DFT code, 5 runs (30 to 100 atoms): 42 to 211 s each on 16 vCPUs (AMD EPYC, Intel Xeon).", "r²SCAN+rVV10 single point of a slab in our DFT code, 5 runs (30 to 100 atoms): 44 to 181 s each on 16 vCPUs (AMD EPYC, Intel Xeon)."]}